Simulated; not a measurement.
{"series": "Thermal ALD on CoSi₂(110) with SiH3Cl", "what_changes": "the metal's precursor", "about": "These values are gathered from the members' own records, and the series may have further members that aren't given here. A pair of members is compared in the methods that have both. The methods disagree on it if two put it in opposite orders, each by more than any stated margin, and it's otherwise too close to tell if one is within that margin. Signs are counted likewise. A percentage is null where the mean size is within the margin. Agreement between methods doesn't show that they're right.", "quantities": [{"quantity": "the lowest temperature at which the film grows, limited or not, in K", "methods_and_checks": ["Our own mean-field simulations of thermal ALD on one face of the film, every 25 °C from 50 to 650 °C, with rate constants from plane-wave DFT: rev-vdW-DF2's structures and vibrations, and each functional's single points. Doses are 10 Pa of the precursor for 2 s and 100 Pa of each co-reactant for 10 s. optB88-vdW is close kin to rev-vdW-DF2, and RPBE has no dispersion, which can give a molecule a false barrier to landing. The model has only the film's own surface and buries free carbon only where a quantity says so, so it can miss the decomposition that ends a real window. It assumes that by-products never return, so that an uphill cycle can run, that a dose of Si or B limits itself, and that just one layer of a compound film can react in a cycle, and mixes freely. It also assumes that H and a co-reactant's own species don't crowd the precursor's, though in DFT's layers they do. Many windows rest on that, so a note gives rev-vdW-DF2's value with shared crowding where it differs. Each cycle has its own list of steps, whose choice can change a carbon-bearing precursor's growth hundreds of times, and decide whether there is any. A full layer can jam, since a step's products need their whole size in it, which can give a false lack of growth. Growth can be very sensitive to those sizes: making one residue 7% smaller cut one cycle's a hundredfold, and giving fragments that differ only in H their own sizes, in place of one, moved some onsets by over 200 K, in several functionals alike. Growth counts as the film's where it's near its composition, the precursor doesn't go on depositing with its residues, and no one foreign solid stays favoured, with over one atom a nm² of its foreign elements on the face, through all the doses (in unlimited growth, the precursor's) of the last cycle, or of most of the last ones where they swing. One usually is after some dose, so a real film may be impure. Growth doesn't count as self-limited where a longer dose of the precursor, or of a co-reactant with Al or Zn, was found to raise the deposit steeply, to several layers. All four functionals put every checked deposition from a halide, a carbonyl or RuO4 too far uphill, by about half of its enthalpy's mean size, so a lack of growth, or etching, may be false even where they agree. This model missed our pass mark against published processes (70% of each outcome right, and temperatures within 50 K, better than guessing their median and 75% in order). So did an earlier version, whose cases guided its changes. It ran at its own doses, on flat faces, and is fitted to no case, but wasn't built blind to any. Growth counted, self-limited or not, at any temperature that the paper tried, unless one foreign solid stayed favoured. The figures are rev-vdW-DF2's. Its new cases are too few for a pass. Of 6 processes that grew the metal, it grew it in 3, but all of those are just old cases with one more dose. In 6 that grew an oxide or a nitride, it grew no metal, but nothing else either. For 7 precursors, its temperatures of decomposition were a mean 219 K from the published ones (42% of the absolute temperature; +162 K with its sign), or 120 K (23%; +40 K) if their carbon can become graphite, against 85 K for guessing their median. Many of the published ones are only upper bounds, and one is disputed. On the old cases, which are no test of the changes, it grew the metal in 19 of the 24 that did (RPBE in 4, and rev-vdW-DF2 in 2 if every adsorbate crowds every other), and wrongly in 3 of the 11 that didn't. It was off by 78 K (16%; +58 K) in 18 lowest reported temperatures of growth, against 47 K for guessing, and by 267 K (50%; +255 K) in 8 of decomposition, or 126 K (24%; +37 K) with graphite, against 86 K. Temperatures outside 50 to 650 °C count as those ends, and without graphite 9 of the 15 precursors didn't decompose below 650 °C. Most of the processes that grew the metal burn the ligands of Ru, Rh or Ir, and none confirms the model's growth from a chloride, or of a silicide or an aluminide. The model also missed our pass mark on published processes for Co, Cu, Ni, Pt, W and four nitrides, with no silicide or aluminide among them. They were listed beforehand, but the model was then changed after runs on closely related cycles, and a few weren't calculated. In rev-vdW-DF2 it grew the metal in 13 of 15 that did (7 if every adsorbate crowds every other, and 4 in RPBE), though two of those were only a Cu precursor's own decomposition. The count stayed at 13 until more of nitrogen's steps were added, which made it 14, but that came after these results had been seen, so the gain is no test. It grew the metal in just 2 of 12 more that had been set aside as poorer tests. It grew a conducting nitride in 2 of 10 that did, and only from 450 °C. Of 28 that gave an oxide, another nitride or nothing, it wrongly grew the conductor in 11 (4 with that crowding), and nothing in 14. With O₂ or O₃ as the only co-reactant, all 12 processes of Co, Cu, Ni and W really gave oxides, but it gave the metal in 7. It was off by a mean 122 K (23% of the absolute temperature; +89 K with its sign) in 11 lowest reported temperatures of growth, most of all on the nitrides, against 79 K for guessing their median. In 11 temperatures of decomposition, many only bounds and none on Cu or Ni, it was off by 264 K (51%; +264 K), or 135 K (26%; +84 K) with graphite, against 66 K. Those figures count as 650 °C the 2 that didn't grow below that, and the 7 that didn't decompose (1 with graphite)."], "members": [{"member": "Co(CH2CHCH2)(CO)3", "note": "None up to 923 K in rev-vdW-DF2, r²SCAN+rVV10, optB88-vdW and RPBE. The precursor's carbon has no sink in the model's main runs, so any that stays shuts the face, and limits the growth by assumption. A lack of deposition by the precursor alone, or a window's upper end, is therefore no sign that it's stable. In the other limit, if its carbon can also become graphite with no barrier, which may be too easy, the precursor alone first goes on depositing at 475 °C in rev-vdW-DF2. Only bare C atoms and chains become graphite, so any other fragments can jam the face, and delay that by over 100 K. Near or below the simulated amounts of SiCl*, DFT's layers rebuild the face or react, so their saturation is unsure, and a real face may go on reacting."}, {"member": "Co(CO)3(NO)", "note": "None up to 923 K in rev-vdW-DF2, r²SCAN+rVV10, optB88-vdW and RPBE. The precursor's carbon has no sink in the model's main runs, so any that stays shuts the face, and limits the growth by assumption. A lack of deposition by the precursor alone, or a window's upper end, is therefore no sign that it's stable. In the other limit, if its carbon can also become graphite with no barrier, which may be too easy, the precursor alone still stops up to 650 °C in rev-vdW-DF2. Other residues, or fragments that don't reach bare C, can still shut the face, so that is no sign of stability either. Near or below the simulated amounts of N*, O* and SiCl*, DFT's layers rebuild the face or react, so their saturation is unsure, and a real face may go on reacting."}, {"member": "Co(EtCp)2", "note": "None up to 923 K in rev-vdW-DF2, r²SCAN+rVV10, optB88-vdW and RPBE. Any metal from the precursor by itself grows at this compound face's rates, though it would soon cover the face, so such growth may be false. The precursor's carbon has no sink in the model's main runs, so any that stays shuts the face, and limits the growth by assumption. A lack of deposition by the precursor alone, or a window's upper end, is therefore no sign that it's stable. In the other limit, if its carbon can also become graphite with no barrier, which may be too easy, the precursor alone first goes on depositing at 400 °C in rev-vdW-DF2. Only bare C atoms and chains become graphite, so any other fragments can jam the face, and delay that by over 100 K. Near or below the simulated amounts of SiCl*, DFT's layers rebuild the face or react, so their saturation is unsure, and a real face may go on reacting."}, {"member": "Co(Me-amd)2", "note": "None up to 923 K in rev-vdW-DF2, r²SCAN+rVV10, optB88-vdW and RPBE. The precursor's carbon has no sink in the model's main runs, so any that stays shuts the face, and limits the growth by assumption. A lack of deposition by the precursor alone, or a window's upper end, is therefore no sign that it's stable. In the other limit, if its carbon can also become graphite with no barrier, which may be too easy, the precursor alone first goes on depositing at 350 °C in rev-vdW-DF2. Only bare C atoms and chains become graphite, so any other fragments can jam the face, and delay that by over 100 K. Each functional takes free Co(Me-amd)2 at its own lowest spin, with 1 unpaired electron in rev-vdW-DF2, but 3 in r²SCAN+rVV10. On the face they all began from rev-vdW-DF2's spin, so one that favours another may bind it too weakly, by up to several tenths of an eV. Near or below the simulated amounts of SiCl*, DFT's layers rebuild the face or react, so their saturation is unsure, and a real face may go on reacting."}, {"member": "Co(acac)2", "note": "None up to 923 K in rev-vdW-DF2, r²SCAN+rVV10, optB88-vdW and RPBE. The cycles already deposit from 898 K in optB88-vdW (solid C), and only the favouring of that solid keeps this from counting. How much of it would form wasn't calculated. The precursor's carbon has no sink in the model's main runs, so any that stays shuts the face, and limits the growth by assumption. A lack of deposition by the precursor alone, or a window's upper end, is therefore no sign that it's stable. In the other limit, if its carbon can also become graphite with no barrier, which may be too easy, the precursor alone still stops up to 650 °C in rev-vdW-DF2. Other residues, or fragments that don't reach bare C, can still shut the face, so that is no sign of stability either. Each functional takes free Co(acac)2 at its own lowest spin, with 1 unpaired electron in rev-vdW-DF2, but 3 in r²SCAN+rVV10. On the face they all began from rev-vdW-DF2's spin, so one that favours another may bind it too weakly, by up to several tenths of an eV. Near or below the simulated amounts of O* and SiCl*, DFT's layers rebuild the face or react, so their saturation is unsure, and a real face may go on reacting."}, {"member": "Co(acac)3", "note": "None up to 923 K in rev-vdW-DF2, r²SCAN+rVV10, optB88-vdW and RPBE. The precursor's carbon has no sink in the model's main runs, so any that stays shuts the face, and limits the growth by assumption. A lack of deposition by the precursor alone, or a window's upper end, is therefore no sign that it's stable. In the other limit, if its carbon can also become graphite with no barrier, which may be too easy, the precursor alone still stops up to 650 °C in rev-vdW-DF2. Other residues, or fragments that don't reach bare C, can still shut the face, so that is no sign of stability either. Near or below the simulated amounts of SiCl*, DFT's layers rebuild the face or react, so their saturation is unsure, and a real face may go on reacting."}, {"member": "Co(iPr-amd)2", "note": "None up to 923 K in rev-vdW-DF2, r²SCAN+rVV10, optB88-vdW and RPBE. As the precursor lands, a ligand already lets go of much of its hold on the metal, so its binding includes that, and its first barriers aren't those of the whole molecule. Whether a search finds such a form is partly chance, and can make similar precursors' binding differ by over 2 eV. The precursor's carbon has no sink in the model's main runs, so any that stays shuts the face, and limits the growth by assumption. A lack of deposition by the precursor alone, or a window's upper end, is therefore no sign that it's stable. In the other limit, if its carbon can also become graphite with no barrier, which may be too easy, the precursor alone first goes on depositing at 375 °C in rev-vdW-DF2. Only bare C atoms and chains become graphite, so any other fragments can jam the face, and delay that by over 100 K. Each functional takes free Co(iPr-amd)2 at its own lowest spin, with 1 unpaired electron in rev-vdW-DF2, but 3 in r²SCAN+rVV10 and 3 in RPBE. On the face they all began from rev-vdW-DF2's spin, so one that favours another may bind it too weakly, by up to several tenths of an eV. Near or below the simulated amounts of SiCl*, DFT's layers rebuild the face or react, so their saturation is unsure, and a real face may go on reacting."}, {"member": "Co(iPr-dad)2", "note": "None up to 923 K in rev-vdW-DF2, r²SCAN+rVV10, optB88-vdW and RPBE. The precursor's carbon has no sink in the model's main runs, so any that stays shuts the face, and limits the growth by assumption. A lack of deposition by the precursor alone, or a window's upper end, is therefore no sign that it's stable. In the other limit, if its carbon can also become graphite with no barrier, which may be too easy, the precursor alone first goes on depositing at 500 °C in rev-vdW-DF2. Only bare C atoms and chains become graphite, so any other fragments can jam the face, and delay that by over 100 K. Near or below the simulated amounts of SiCl*, DFT's layers rebuild the face or react, so their saturation is unsure, and a real face may go on reacting."}, {"member": "Co(tmeda)Cl2", "note": "None up to 923 K in r²SCAN+rVV10 and RPBE. How much of it would form wasn't calculated. Any metal from the precursor by itself grows at this compound face's rates, though it would soon cover the face, so such growth may be false. The precursor's carbon has no sink in the model's main runs, so any that stays shuts the face, and limits the growth by assumption. A lack of deposition by the precursor alone, or a window's upper end, is therefore no sign that it's stable. In the other limit, if its carbon can also become graphite with no barrier, which may be too easy, the precursor alone first goes on depositing at 400 °C in rev-vdW-DF2. Only bare C atoms and chains become graphite, so any other fragments can jam the face, and delay that by over 100 K. In rev-vdW-DF2 at 225 to 400 °C a dose converts or removes nearly all of the main solid in the one layer within reach, so with a deeper reach it might go on."}, {"member": "Co2(CO)8", "note": "None up to 923 K in rev-vdW-DF2, r²SCAN+rVV10 and optB88-vdW. With shared crowding, 448 K. How much of it would form wasn't calculated. Any metal from the precursor by itself grows at this compound face's rates, though it would soon cover the face, so such growth may be false. The precursor's carbon has no sink in the model's main runs, so any that stays shuts the face, and limits the growth by assumption. A lack of deposition by the precursor alone, or a window's upper end, is therefore no sign that it's stable. In the other limit, if its carbon can also become graphite with no barrier, which may be too easy, the precursor alone first goes on depositing at 225 °C in rev-vdW-DF2. Only bare C atoms and chains become graphite, so any other fragments can jam the face, and delay that by over 100 K. CoCl2 leaves as fast as its vapour pressure in the model allows at 275 to 325 °C in r²SCAN+rVV10. That rate is an upper bound, and the pressure can be several powers of ten off, so any etching, onset or end of growth there is unsure. Growth counts as self-limited at 225 °C in r²SCAN+rVV10, though it's unlimited at a lower temperature. Only thresholds tell the two apart, so it may still rise in step with the dose. In rev-vdW-DF2 at 225 to 400 °C a dose converts or removes nearly all of the main solid in the one layer within reach, so with a deeper reach it might go on. Near or below the simulated amounts of SiCl*, DFT's layers rebuild the face or react, so their saturation is unsure, and a real face may go on reacting.", "RPBE": 473.0}, {"member": "CoCl2", "note": "Perhaps lower in rev-vdW-DF2 and optB88-vdW. The model keeps such atoms on top, for another dose to remove, so a real film may be less pure, or that solid. For this halide the functionals may err downhill. rev-vdW-DF2's enthalpy of 1/2 [CoCl2]2(g) → Co(s) + Cl2(g) at 25 °C is 0.99 eV, 40% under ωB97M-V's 1.66 (which uses the metal's measured sublimation), and optB88-vdW's is near it. So their growth, above all by the precursor alone, may be false or begin too cold. Any metal from the precursor by itself grows at this compound face's rates, though it would soon cover the face, so such growth may be false. In rev-vdW-DF2 CoCl2's dose is over 10,000 times its vapour pressure at 50 to 225 °C, so it would probably just condense there. The model doesn't let it, so any growth there may be false. Such swings need the model's uniform layer, and may not be real. In rev-vdW-DF2 at 50 to 400 °C a dose converts or removes nearly all of the main solid in the one layer within reach, so with a deeper reach it might go on. Near or below the simulated amounts of SiCl*, DFT's layers rebuild the face or react, so their saturation is unsure, and a real face may go on reacting.", "r²SCAN+rVV10": 398.0, "RPBE": 473.0}, {"member": "CoCp(CO)2", "note": "None up to 923 K in rev-vdW-DF2, r²SCAN+rVV10, optB88-vdW and RPBE. As the precursor lands, a ligand already lets go of much of its hold on the metal, so its binding includes that, and its first barriers aren't those of the whole molecule. Whether a search finds such a form is partly chance, and can make similar precursors' binding differ by over 2 eV. The precursor's carbon has no sink in the model's main runs, so any that stays shuts the face, and limits the growth by assumption. A lack of deposition by the precursor alone, or a window's upper end, is therefore no sign that it's stable. In the other limit, if its carbon can also become graphite with no barrier, which may be too easy, the precursor alone first goes on depositing at 450 °C in rev-vdW-DF2. Only bare C atoms and chains become graphite, so any other fragments can jam the face, and delay that by over 100 K. Near or below the simulated amounts of SiCl*, DFT's layers rebuild the face or react, so their saturation is unsure, and a real face may go on reacting."}, {"member": "CoH(PF3)4", "note": "None up to 923 K in rev-vdW-DF2, r²SCAN+rVV10 and RPBE. Any metal from the precursor by itself grows at this compound face's rates, though it would soon cover the face, so such growth may be false. Near or below the simulated amounts of SiCl*, DFT's layers rebuild the face or react, so their saturation is unsure, and a real face may go on reacting.", "optB88-vdW": 823.0}]}, {"quantity": "the lowest temperature at which the precursor by itself goes on depositing its metal, or a carbide, nitride, oxide or phosphide of it, in K", "methods_and_checks": ["Our own mean-field simulations of thermal ALD on one face of the film, every 25 °C from 50 to 650 °C, with rate constants from plane-wave DFT: rev-vdW-DF2's structures and vibrations, and each functional's single points. Doses are 10 Pa of the precursor for 2 s and 100 Pa of each co-reactant for 10 s. optB88-vdW is close kin to rev-vdW-DF2, and RPBE has no dispersion, which can give a molecule a false barrier to landing. The model has only the film's own surface and buries free carbon only where a quantity says so, so it can miss the decomposition that ends a real window. It assumes that by-products never return, so that an uphill cycle can run, that a dose of Si or B limits itself, and that just one layer of a compound film can react in a cycle, and mixes freely. It also assumes that H and a co-reactant's own species don't crowd the precursor's, though in DFT's layers they do. Many windows rest on that, so a note gives rev-vdW-DF2's value with shared crowding where it differs. Each cycle has its own list of steps, whose choice can change a carbon-bearing precursor's growth hundreds of times, and decide whether there is any. A full layer can jam, since a step's products need their whole size in it, which can give a false lack of growth. Growth can be very sensitive to those sizes: making one residue 7% smaller cut one cycle's a hundredfold, and giving fragments that differ only in H their own sizes, in place of one, moved some onsets by over 200 K, in several functionals alike. Growth counts as the film's where it's near its composition, the precursor doesn't go on depositing with its residues, and no one foreign solid stays favoured, with over one atom a nm² of its foreign elements on the face, through all the doses (in unlimited growth, the precursor's) of the last cycle, or of most of the last ones where they swing. One usually is after some dose, so a real film may be impure. Growth doesn't count as self-limited where a longer dose of the precursor, or of a co-reactant with Al or Zn, was found to raise the deposit steeply, to several layers. All four functionals put every checked deposition from a halide, a carbonyl or RuO4 too far uphill, by about half of its enthalpy's mean size, so a lack of growth, or etching, may be false even where they agree. This model missed our pass mark against published processes (70% of each outcome right, and temperatures within 50 K, better than guessing their median and 75% in order). So did an earlier version, whose cases guided its changes. It ran at its own doses, on flat faces, and is fitted to no case, but wasn't built blind to any. Growth counted, self-limited or not, at any temperature that the paper tried, unless one foreign solid stayed favoured. The figures are rev-vdW-DF2's. Its new cases are too few for a pass. Of 6 processes that grew the metal, it grew it in 3, but all of those are just old cases with one more dose. In 6 that grew an oxide or a nitride, it grew no metal, but nothing else either. For 7 precursors, its temperatures of decomposition were a mean 219 K from the published ones (42% of the absolute temperature; +162 K with its sign), or 120 K (23%; +40 K) if their carbon can become graphite, against 85 K for guessing their median. Many of the published ones are only upper bounds, and one is disputed. On the old cases, which are no test of the changes, it grew the metal in 19 of the 24 that did (RPBE in 4, and rev-vdW-DF2 in 2 if every adsorbate crowds every other), and wrongly in 3 of the 11 that didn't. It was off by 78 K (16%; +58 K) in 18 lowest reported temperatures of growth, against 47 K for guessing, and by 267 K (50%; +255 K) in 8 of decomposition, or 126 K (24%; +37 K) with graphite, against 86 K. Temperatures outside 50 to 650 °C count as those ends, and without graphite 9 of the 15 precursors didn't decompose below 650 °C. Most of the processes that grew the metal burn the ligands of Ru, Rh or Ir, and none confirms the model's growth from a chloride, or of a silicide or an aluminide. The model also missed our pass mark on published processes for Co, Cu, Ni, Pt, W and four nitrides, with no silicide or aluminide among them. They were listed beforehand, but the model was then changed after runs on closely related cycles, and a few weren't calculated. In rev-vdW-DF2 it grew the metal in 13 of 15 that did (7 if every adsorbate crowds every other, and 4 in RPBE), though two of those were only a Cu precursor's own decomposition. The count stayed at 13 until more of nitrogen's steps were added, which made it 14, but that came after these results had been seen, so the gain is no test. It grew the metal in just 2 of 12 more that had been set aside as poorer tests. It grew a conducting nitride in 2 of 10 that did, and only from 450 °C. Of 28 that gave an oxide, another nitride or nothing, it wrongly grew the conductor in 11 (4 with that crowding), and nothing in 14. With O₂ or O₃ as the only co-reactant, all 12 processes of Co, Cu, Ni and W really gave oxides, but it gave the metal in 7. It was off by a mean 122 K (23% of the absolute temperature; +89 K with its sign) in 11 lowest reported temperatures of growth, most of all on the nitrides, against 79 K for guessing their median. In 11 temperatures of decomposition, many only bounds and none on Cu or Ni, it was off by 264 K (51%; +264 K), or 135 K (26%; +84 K) with graphite, against 66 K. Those figures count as 650 °C the 2 that didn't grow below that, and the 7 that didn't decompose (1 with graphite)."], "members": [{"member": "Co(CH2CHCH2)(CO)3", "note": "No temperature can be given in rev-vdW-DF2, r²SCAN+rVV10, optB88-vdW and RPBE. With shared crowding, 773 K. The precursor's carbon has no sink in the model's main runs, so any that stays shuts the face, and limits the growth by assumption. A lack of deposition by the precursor alone, or a window's upper end, is therefore no sign that it's stable. In the other limit, if its carbon can also become graphite with no barrier, which may be too easy, the precursor alone first goes on depositing at 475 °C in rev-vdW-DF2. Only bare C atoms and chains become graphite, so any other fragments can jam the face, and delay that by over 100 K."}, {"member": "Co(CO)3(NO)", "note": "No temperature can be given in rev-vdW-DF2, r²SCAN+rVV10, optB88-vdW and RPBE. The precursor's carbon has no sink in the model's main runs, so any that stays shuts the face, and limits the growth by assumption. A lack of deposition by the precursor alone, or a window's upper end, is therefore no sign that it's stable. In the other limit, if its carbon can also become graphite with no barrier, which may be too easy, the precursor alone still stops up to 650 °C in rev-vdW-DF2. Other residues, or fragments that don't reach bare C, can still shut the face, so that is no sign of stability either. Near or below the simulated amounts of N* and O*, DFT's layers rebuild the face or react, so their saturation is unsure, and a real face may go on reacting."}, {"member": "Co(EtCp)2", "note": "No temperature can be given in rev-vdW-DF2, r²SCAN+rVV10 and RPBE. Any metal from the precursor by itself grows at this compound face's rates, though it would soon cover the face, so such growth may be false. The precursor's carbon has no sink in the model's main runs, so any that stays shuts the face, and limits the growth by assumption. A lack of deposition by the precursor alone, or a window's upper end, is therefore no sign that it's stable. In the other limit, if its carbon can also become graphite with no barrier, which may be too easy, the precursor alone first goes on depositing at 400 °C in rev-vdW-DF2. Only bare C atoms and chains become graphite, so any other fragments can jam the face, and delay that by over 100 K."}, {"member": "Co(Me-amd)2", "note": "No temperature can be given in rev-vdW-DF2, r²SCAN+rVV10, optB88-vdW and RPBE. The precursor's carbon has no sink in the model's main runs, so any that stays shuts the face, and limits the growth by assumption. A lack of deposition by the precursor alone, or a window's upper end, is therefore no sign that it's stable. In the other limit, if its carbon can also become graphite with no barrier, which may be too easy, the precursor alone first goes on depositing at 350 °C in rev-vdW-DF2. Only bare C atoms and chains become graphite, so any other fragments can jam the face, and delay that by over 100 K. Each functional takes free Co(Me-amd)2 at its own lowest spin, with 1 unpaired electron in rev-vdW-DF2, but 3 in r²SCAN+rVV10. On the face they all began from rev-vdW-DF2's spin, so one that favours another may bind it too weakly, by up to several tenths of an eV."}, {"member": "Co(acac)2", "note": "No temperature can be given in rev-vdW-DF2, r²SCAN+rVV10, optB88-vdW and RPBE. The precursor's carbon has no sink in the model's main runs, so any that stays shuts the face, and limits the growth by assumption. A lack of deposition by the precursor alone, or a window's upper end, is therefore no sign that it's stable. In the other limit, if its carbon can also become graphite with no barrier, which may be too easy, the precursor alone still stops up to 650 °C in rev-vdW-DF2. Other residues, or fragments that don't reach bare C, can still shut the face, so that is no sign of stability either. Each functional takes free Co(acac)2 at its own lowest spin, with 1 unpaired electron in rev-vdW-DF2, but 3 in r²SCAN+rVV10. On the face they all began from rev-vdW-DF2's spin, so one that favours another may bind it too weakly, by up to several tenths of an eV. Near or below the simulated amounts of O*, DFT's layers rebuild the face or react, so their saturation is unsure, and a real face may go on reacting."}, {"member": "Co(acac)3", "note": "No temperature can be given in rev-vdW-DF2, r²SCAN+rVV10, optB88-vdW and RPBE. The precursor's carbon has no sink in the model's main runs, so any that stays shuts the face, and limits the growth by assumption. A lack of deposition by the precursor alone, or a window's upper end, is therefore no sign that it's stable. In the other limit, if its carbon can also become graphite with no barrier, which may be too easy, the precursor alone still stops up to 650 °C in rev-vdW-DF2. Other residues, or fragments that don't reach bare C, can still shut the face, so that is no sign of stability either."}, {"member": "Co(iPr-amd)2", "note": "No temperature can be given in rev-vdW-DF2, r²SCAN+rVV10, optB88-vdW and RPBE. As the precursor lands, a ligand already lets go of much of its hold on the metal, so its binding includes that, and its first barriers aren't those of the whole molecule. Whether a search finds such a form is partly chance, and can make similar precursors' binding differ by over 2 eV. The precursor's carbon has no sink in the model's main runs, so any that stays shuts the face, and limits the growth by assumption. A lack of deposition by the precursor alone, or a window's upper end, is therefore no sign that it's stable. In the other limit, if its carbon can also become graphite with no barrier, which may be too easy, the precursor alone first goes on depositing at 375 °C in rev-vdW-DF2. Only bare C atoms and chains become graphite, so any other fragments can jam the face, and delay that by over 100 K. Each functional takes free Co(iPr-amd)2 at its own lowest spin, with 1 unpaired electron in rev-vdW-DF2, but 3 in r²SCAN+rVV10 and 3 in RPBE. On the face they all began from rev-vdW-DF2's spin, so one that favours another may bind it too weakly, by up to several tenths of an eV."}, {"member": "Co(iPr-dad)2", "note": "No temperature can be given in rev-vdW-DF2, r²SCAN+rVV10, optB88-vdW and RPBE. The precursor's carbon has no sink in the model's main runs, so any that stays shuts the face, and limits the growth by assumption. A lack of deposition by the precursor alone, or a window's upper end, is therefore no sign that it's stable. In the other limit, if its carbon can also become graphite with no barrier, which may be too easy, the precursor alone first goes on depositing at 500 °C in rev-vdW-DF2. Only bare C atoms and chains become graphite, so any other fragments can jam the face, and delay that by over 100 K."}, {"member": "Co(tmeda)Cl2", "note": "No temperature can be given in r²SCAN+rVV10 and RPBE. Any metal from the precursor by itself grows at this compound face's rates, though it would soon cover the face, so such growth may be false. The precursor's carbon has no sink in the model's main runs, so any that stays shuts the face, and limits the growth by assumption. A lack of deposition by the precursor alone, or a window's upper end, is therefore no sign that it's stable. In the other limit, if its carbon can also become graphite with no barrier, which may be too easy, the precursor alone first goes on depositing at 400 °C in rev-vdW-DF2. Only bare C atoms and chains become graphite, so any other fragments can jam the face, and delay that by over 100 K.", "rev-vdW-DF2": 673.0}, {"member": "Co2(CO)8", "note": "With shared crowding, 473 K. Any metal from the precursor by itself grows at this compound face's rates, though it would soon cover the face, so such growth may be false. The precursor's carbon has no sink in the model's main runs, so any that stays shuts the face, and limits the growth by assumption. A lack of deposition by the precursor alone, or a window's upper end, is therefore no sign that it's stable. In the other limit, if its carbon can also become graphite with no barrier, which may be too easy, the precursor alone first goes on depositing at 225 °C in rev-vdW-DF2. Only bare C atoms and chains become graphite, so any other fragments can jam the face, and delay that by over 100 K.", "r²SCAN+rVV10": 448.0, "optB88-vdW": 448.0}, {"member": "CoCl2", "note": "None up to 923 K in r²SCAN+rVV10 and RPBE. For this halide the functionals may err downhill. rev-vdW-DF2's enthalpy of 1/2 [CoCl2]2(g) → Co(s) + Cl2(g) at 25 °C is 0.99 eV, 40% under ωB97M-V's 1.66 (which uses the metal's measured sublimation), and optB88-vdW's is near it. So their growth, above all by the precursor alone, may be false or begin too cold. Any metal from the precursor by itself grows at this compound face's rates, though it would soon cover the face, so such growth may be false. In rev-vdW-DF2 CoCl2's dose is over 10,000 times its vapour pressure at 50 to 225 °C, so it would probably just condense there. The model doesn't let it, so any growth there may be false."}, {"member": "CoCp(CO)2", "note": "No temperature can be given in rev-vdW-DF2, r²SCAN+rVV10, optB88-vdW and RPBE. As the precursor lands, a ligand already lets go of much of its hold on the metal, so its binding includes that, and its first barriers aren't those of the whole molecule. Whether a search finds such a form is partly chance, and can make similar precursors' binding differ by over 2 eV. The precursor's carbon has no sink in the model's main runs, so any that stays shuts the face, and limits the growth by assumption. A lack of deposition by the precursor alone, or a window's upper end, is therefore no sign that it's stable. In the other limit, if its carbon can also become graphite with no barrier, which may be too easy, the precursor alone first goes on depositing at 450 °C in rev-vdW-DF2. Only bare C atoms and chains become graphite, so any other fragments can jam the face, and delay that by over 100 K."}, {"member": "CoH(PF3)4", "note": "None up to 923 K in rev-vdW-DF2, r²SCAN+rVV10 and RPBE. Any metal from the precursor by itself grows at this compound face's rates, though it would soon cover the face, so such growth may be false. ", "optB88-vdW": 923.0}]}, {"quantity": "the lowest temperature at which one dose of the precursor by itself leaves a C atom a nm² in broken ligands, in K", "methods_and_checks": ["Our own mean-field simulations of thermal ALD on one face of the film, every 25 °C from 50 to 650 °C, with rate constants from plane-wave DFT: rev-vdW-DF2's structures and vibrations, and each functional's single points. Doses are 10 Pa of the precursor for 2 s and 100 Pa of each co-reactant for 10 s. optB88-vdW is close kin to rev-vdW-DF2, and RPBE has no dispersion, which can give a molecule a false barrier to landing. The model has only the film's own surface and buries free carbon only where a quantity says so, so it can miss the decomposition that ends a real window. It assumes that by-products never return, so that an uphill cycle can run, that a dose of Si or B limits itself, and that just one layer of a compound film can react in a cycle, and mixes freely. It also assumes that H and a co-reactant's own species don't crowd the precursor's, though in DFT's layers they do. Many windows rest on that, so a note gives rev-vdW-DF2's value with shared crowding where it differs. Each cycle has its own list of steps, whose choice can change a carbon-bearing precursor's growth hundreds of times, and decide whether there is any. A full layer can jam, since a step's products need their whole size in it, which can give a false lack of growth. Growth can be very sensitive to those sizes: making one residue 7% smaller cut one cycle's a hundredfold, and giving fragments that differ only in H their own sizes, in place of one, moved some onsets by over 200 K, in several functionals alike. Growth counts as the film's where it's near its composition, the precursor doesn't go on depositing with its residues, and no one foreign solid stays favoured, with over one atom a nm² of its foreign elements on the face, through all the doses (in unlimited growth, the precursor's) of the last cycle, or of most of the last ones where they swing. One usually is after some dose, so a real film may be impure. Growth doesn't count as self-limited where a longer dose of the precursor, or of a co-reactant with Al or Zn, was found to raise the deposit steeply, to several layers. All four functionals put every checked deposition from a halide, a carbonyl or RuO4 too far uphill, by about half of its enthalpy's mean size, so a lack of growth, or etching, may be false even where they agree. This model missed our pass mark against published processes (70% of each outcome right, and temperatures within 50 K, better than guessing their median and 75% in order). So did an earlier version, whose cases guided its changes. It ran at its own doses, on flat faces, and is fitted to no case, but wasn't built blind to any. Growth counted, self-limited or not, at any temperature that the paper tried, unless one foreign solid stayed favoured. The figures are rev-vdW-DF2's. Its new cases are too few for a pass. Of 6 processes that grew the metal, it grew it in 3, but all of those are just old cases with one more dose. In 6 that grew an oxide or a nitride, it grew no metal, but nothing else either. For 7 precursors, its temperatures of decomposition were a mean 219 K from the published ones (42% of the absolute temperature; +162 K with its sign), or 120 K (23%; +40 K) if their carbon can become graphite, against 85 K for guessing their median. Many of the published ones are only upper bounds, and one is disputed. On the old cases, which are no test of the changes, it grew the metal in 19 of the 24 that did (RPBE in 4, and rev-vdW-DF2 in 2 if every adsorbate crowds every other), and wrongly in 3 of the 11 that didn't. It was off by 78 K (16%; +58 K) in 18 lowest reported temperatures of growth, against 47 K for guessing, and by 267 K (50%; +255 K) in 8 of decomposition, or 126 K (24%; +37 K) with graphite, against 86 K. Temperatures outside 50 to 650 °C count as those ends, and without graphite 9 of the 15 precursors didn't decompose below 650 °C. Most of the processes that grew the metal burn the ligands of Ru, Rh or Ir, and none confirms the model's growth from a chloride, or of a silicide or an aluminide. The model also missed our pass mark on published processes for Co, Cu, Ni, Pt, W and four nitrides, with no silicide or aluminide among them. They were listed beforehand, but the model was then changed after runs on closely related cycles, and a few weren't calculated. In rev-vdW-DF2 it grew the metal in 13 of 15 that did (7 if every adsorbate crowds every other, and 4 in RPBE), though two of those were only a Cu precursor's own decomposition. The count stayed at 13 until more of nitrogen's steps were added, which made it 14, but that came after these results had been seen, so the gain is no test. It grew the metal in just 2 of 12 more that had been set aside as poorer tests. It grew a conducting nitride in 2 of 10 that did, and only from 450 °C. Of 28 that gave an oxide, another nitride or nothing, it wrongly grew the conductor in 11 (4 with that crowding), and nothing in 14. With O₂ or O₃ as the only co-reactant, all 12 processes of Co, Cu, Ni and W really gave oxides, but it gave the metal in 7. It was off by a mean 122 K (23% of the absolute temperature; +89 K with its sign) in 11 lowest reported temperatures of growth, most of all on the nitrides, against 79 K for guessing their median. In 11 temperatures of decomposition, many only bounds and none on Cu or Ni, it was off by 264 K (51%; +264 K), or 135 K (26%; +84 K) with graphite, against 66 K. Those figures count as 650 °C the 2 that didn't grow below that, and the 7 that didn't decompose (1 with graphite)."], "members": [{"member": "Co(CH2CHCH2)(CO)3", "note": "None up to 923 K in RPBE. Perhaps lower in rev-vdW-DF2, r²SCAN+rVV10 and optB88-vdW. The precursor's carbon has no sink in the model's main runs, so any that stays shuts the face, and limits the growth by assumption. A lack of deposition by the precursor alone, or a window's upper end, is therefore no sign that it's stable. In the other limit, if its carbon can also become graphite with no barrier, which may be too easy, the precursor alone first goes on depositing at 475 °C in rev-vdW-DF2. Only bare C atoms and chains become graphite, so any other fragments can jam the face, and delay that by over 100 K."}, {"member": "Co(CO)3(NO)", "note": "None up to 923 K in rev-vdW-DF2, r²SCAN+rVV10, optB88-vdW and RPBE. The precursor's carbon has no sink in the model's main runs, so any that stays shuts the face, and limits the growth by assumption. A lack of deposition by the precursor alone, or a window's upper end, is therefore no sign that it's stable. In the other limit, if its carbon can also become graphite with no barrier, which may be too easy, the precursor alone still stops up to 650 °C in rev-vdW-DF2. Other residues, or fragments that don't reach bare C, can still shut the face, so that is no sign of stability either. Near or below the simulated amounts of N* and O*, DFT's layers rebuild the face or react, so their saturation is unsure, and a real face may go on reacting."}, {"member": "Co(EtCp)2", "note": "None up to 923 K in RPBE. Perhaps lower in rev-vdW-DF2, r²SCAN+rVV10 and optB88-vdW. Any metal from the precursor by itself grows at this compound face's rates, though it would soon cover the face, so such growth may be false. The precursor's carbon has no sink in the model's main runs, so any that stays shuts the face, and limits the growth by assumption. A lack of deposition by the precursor alone, or a window's upper end, is therefore no sign that it's stable. In the other limit, if its carbon can also become graphite with no barrier, which may be too easy, the precursor alone first goes on depositing at 400 °C in rev-vdW-DF2. Only bare C atoms and chains become graphite, so any other fragments can jam the face, and delay that by over 100 K."}, {"member": "Co(Me-amd)2", "note": "None up to 923 K in RPBE. Perhaps lower in rev-vdW-DF2, r²SCAN+rVV10 and optB88-vdW. The precursor's carbon has no sink in the model's main runs, so any that stays shuts the face, and limits the growth by assumption. A lack of deposition by the precursor alone, or a window's upper end, is therefore no sign that it's stable. In the other limit, if its carbon can also become graphite with no barrier, which may be too easy, the precursor alone first goes on depositing at 350 °C in rev-vdW-DF2. Only bare C atoms and chains become graphite, so any other fragments can jam the face, and delay that by over 100 K. Each functional takes free Co(Me-amd)2 at its own lowest spin, with 1 unpaired electron in rev-vdW-DF2, but 3 in r²SCAN+rVV10. On the face they all began from rev-vdW-DF2's spin, so one that favours another may bind it too weakly, by up to several tenths of an eV."}, {"member": "Co(acac)2", "note": "None up to 923 K in RPBE. Perhaps lower in rev-vdW-DF2, r²SCAN+rVV10 and optB88-vdW. The precursor's carbon has no sink in the model's main runs, so any that stays shuts the face, and limits the growth by assumption. A lack of deposition by the precursor alone, or a window's upper end, is therefore no sign that it's stable. In the other limit, if its carbon can also become graphite with no barrier, which may be too easy, the precursor alone still stops up to 650 °C in rev-vdW-DF2. Other residues, or fragments that don't reach bare C, can still shut the face, so that is no sign of stability either. Each functional takes free Co(acac)2 at its own lowest spin, with 1 unpaired electron in rev-vdW-DF2, but 3 in r²SCAN+rVV10. On the face they all began from rev-vdW-DF2's spin, so one that favours another may bind it too weakly, by up to several tenths of an eV. Near or below the simulated amounts of O*, DFT's layers rebuild the face or react, so their saturation is unsure, and a real face may go on reacting."}, {"member": "Co(acac)3", "note": "None up to 923 K in RPBE. Perhaps lower in rev-vdW-DF2, r²SCAN+rVV10 and optB88-vdW. The precursor's carbon has no sink in the model's main runs, so any that stays shuts the face, and limits the growth by assumption. A lack of deposition by the precursor alone, or a window's upper end, is therefore no sign that it's stable. In the other limit, if its carbon can also become graphite with no barrier, which may be too easy, the precursor alone still stops up to 650 °C in rev-vdW-DF2. Other residues, or fragments that don't reach bare C, can still shut the face, so that is no sign of stability either."}, {"member": "Co(iPr-amd)2", "note": "None up to 923 K in RPBE. Perhaps lower in rev-vdW-DF2, r²SCAN+rVV10 and optB88-vdW. As the precursor lands, a ligand already lets go of much of its hold on the metal, so its binding includes that, and its first barriers aren't those of the whole molecule. Whether a search finds such a form is partly chance, and can make similar precursors' binding differ by over 2 eV. The precursor's carbon has no sink in the model's main runs, so any that stays shuts the face, and limits the growth by assumption. A lack of deposition by the precursor alone, or a window's upper end, is therefore no sign that it's stable. In the other limit, if its carbon can also become graphite with no barrier, which may be too easy, the precursor alone first goes on depositing at 375 °C in rev-vdW-DF2. Only bare C atoms and chains become graphite, so any other fragments can jam the face, and delay that by over 100 K. Each functional takes free Co(iPr-amd)2 at its own lowest spin, with 1 unpaired electron in rev-vdW-DF2, but 3 in r²SCAN+rVV10 and 3 in RPBE. On the face they all began from rev-vdW-DF2's spin, so one that favours another may bind it too weakly, by up to several tenths of an eV."}, {"member": "Co(iPr-dad)2", "note": "None up to 923 K in RPBE. Perhaps lower in rev-vdW-DF2, r²SCAN+rVV10 and optB88-vdW. The precursor's carbon has no sink in the model's main runs, so any that stays shuts the face, and limits the growth by assumption. A lack of deposition by the precursor alone, or a window's upper end, is therefore no sign that it's stable. In the other limit, if its carbon can also become graphite with no barrier, which may be too easy, the precursor alone first goes on depositing at 500 °C in rev-vdW-DF2. Only bare C atoms and chains become graphite, so any other fragments can jam the face, and delay that by over 100 K."}, {"member": "Co(tmeda)Cl2", "note": "None up to 923 K in RPBE. Perhaps lower in rev-vdW-DF2 and r²SCAN+rVV10. Any metal from the precursor by itself grows at this compound face's rates, though it would soon cover the face, so such growth may be false. The precursor's carbon has no sink in the model's main runs, so any that stays shuts the face, and limits the growth by assumption. A lack of deposition by the precursor alone, or a window's upper end, is therefore no sign that it's stable. In the other limit, if its carbon can also become graphite with no barrier, which may be too easy, the precursor alone first goes on depositing at 400 °C in rev-vdW-DF2. Only bare C atoms and chains become graphite, so any other fragments can jam the face, and delay that by over 100 K."}, {"member": "Co2(CO)8", "note": "None up to 923 K in rev-vdW-DF2, r²SCAN+rVV10, optB88-vdW and RPBE. Any metal from the precursor by itself grows at this compound face's rates, though it would soon cover the face, so such growth may be false. The precursor's carbon has no sink in the model's main runs, so any that stays shuts the face, and limits the growth by assumption. A lack of deposition by the precursor alone, or a window's upper end, is therefore no sign that it's stable. In the other limit, if its carbon can also become graphite with no barrier, which may be too easy, the precursor alone first goes on depositing at 225 °C in rev-vdW-DF2. Only bare C atoms and chains become graphite, so any other fragments can jam the face, and delay that by over 100 K."}, {"member": "CoCp(CO)2", "note": "Perhaps lower in rev-vdW-DF2, r²SCAN+rVV10, optB88-vdW and RPBE. As the precursor lands, a ligand already lets go of much of its hold on the metal, so its binding includes that, and its first barriers aren't those of the whole molecule. Whether a search finds such a form is partly chance, and can make similar precursors' binding differ by over 2 eV. The precursor's carbon has no sink in the model's main runs, so any that stays shuts the face, and limits the growth by assumption. A lack of deposition by the precursor alone, or a window's upper end, is therefore no sign that it's stable. In the other limit, if its carbon can also become graphite with no barrier, which may be too easy, the precursor alone first goes on depositing at 450 °C in rev-vdW-DF2. Only bare C atoms and chains become graphite, so any other fragments can jam the face, and delay that by over 100 K."}]}, {"quantity": "the lowest temperature at which the precursor by itself goes on depositing if its carbon can also become graphite with no barrier, in K", "methods_and_checks": ["Our own mean-field simulations of thermal ALD on one face of the film, every 25 °C from 50 to 650 °C, with rate constants from plane-wave DFT: rev-vdW-DF2's structures and vibrations, and each functional's single points. Doses are 10 Pa of the precursor for 2 s and 100 Pa of each co-reactant for 10 s. optB88-vdW is close kin to rev-vdW-DF2, and RPBE has no dispersion, which can give a molecule a false barrier to landing. The model has only the film's own surface and buries free carbon only where a quantity says so, so it can miss the decomposition that ends a real window. It assumes that by-products never return, so that an uphill cycle can run, that a dose of Si or B limits itself, and that just one layer of a compound film can react in a cycle, and mixes freely. It also assumes that H and a co-reactant's own species don't crowd the precursor's, though in DFT's layers they do. Many windows rest on that, so a note gives rev-vdW-DF2's value with shared crowding where it differs. Each cycle has its own list of steps, whose choice can change a carbon-bearing precursor's growth hundreds of times, and decide whether there is any. A full layer can jam, since a step's products need their whole size in it, which can give a false lack of growth. Growth can be very sensitive to those sizes: making one residue 7% smaller cut one cycle's a hundredfold, and giving fragments that differ only in H their own sizes, in place of one, moved some onsets by over 200 K, in several functionals alike. Growth counts as the film's where it's near its composition, the precursor doesn't go on depositing with its residues, and no one foreign solid stays favoured, with over one atom a nm² of its foreign elements on the face, through all the doses (in unlimited growth, the precursor's) of the last cycle, or of most of the last ones where they swing. One usually is after some dose, so a real film may be impure. Growth doesn't count as self-limited where a longer dose of the precursor, or of a co-reactant with Al or Zn, was found to raise the deposit steeply, to several layers. All four functionals put every checked deposition from a halide, a carbonyl or RuO4 too far uphill, by about half of its enthalpy's mean size, so a lack of growth, or etching, may be false even where they agree. This model missed our pass mark against published processes (70% of each outcome right, and temperatures within 50 K, better than guessing their median and 75% in order). So did an earlier version, whose cases guided its changes. It ran at its own doses, on flat faces, and is fitted to no case, but wasn't built blind to any. Growth counted, self-limited or not, at any temperature that the paper tried, unless one foreign solid stayed favoured. The figures are rev-vdW-DF2's. Its new cases are too few for a pass. Of 6 processes that grew the metal, it grew it in 3, but all of those are just old cases with one more dose. In 6 that grew an oxide or a nitride, it grew no metal, but nothing else either. For 7 precursors, its temperatures of decomposition were a mean 219 K from the published ones (42% of the absolute temperature; +162 K with its sign), or 120 K (23%; +40 K) if their carbon can become graphite, against 85 K for guessing their median. Many of the published ones are only upper bounds, and one is disputed. On the old cases, which are no test of the changes, it grew the metal in 19 of the 24 that did (RPBE in 4, and rev-vdW-DF2 in 2 if every adsorbate crowds every other), and wrongly in 3 of the 11 that didn't. It was off by 78 K (16%; +58 K) in 18 lowest reported temperatures of growth, against 47 K for guessing, and by 267 K (50%; +255 K) in 8 of decomposition, or 126 K (24%; +37 K) with graphite, against 86 K. Temperatures outside 50 to 650 °C count as those ends, and without graphite 9 of the 15 precursors didn't decompose below 650 °C. Most of the processes that grew the metal burn the ligands of Ru, Rh or Ir, and none confirms the model's growth from a chloride, or of a silicide or an aluminide. The model also missed our pass mark on published processes for Co, Cu, Ni, Pt, W and four nitrides, with no silicide or aluminide among them. They were listed beforehand, but the model was then changed after runs on closely related cycles, and a few weren't calculated. In rev-vdW-DF2 it grew the metal in 13 of 15 that did (7 if every adsorbate crowds every other, and 4 in RPBE), though two of those were only a Cu precursor's own decomposition. The count stayed at 13 until more of nitrogen's steps were added, which made it 14, but that came after these results had been seen, so the gain is no test. It grew the metal in just 2 of 12 more that had been set aside as poorer tests. It grew a conducting nitride in 2 of 10 that did, and only from 450 °C. Of 28 that gave an oxide, another nitride or nothing, it wrongly grew the conductor in 11 (4 with that crowding), and nothing in 14. With O₂ or O₃ as the only co-reactant, all 12 processes of Co, Cu, Ni and W really gave oxides, but it gave the metal in 7. It was off by a mean 122 K (23% of the absolute temperature; +89 K with its sign) in 11 lowest reported temperatures of growth, most of all on the nitrides, against 79 K for guessing their median. In 11 temperatures of decomposition, many only bounds and none on Cu or Ni, it was off by 264 K (51%; +264 K), or 135 K (26%; +84 K) with graphite, against 66 K. Those figures count as 650 °C the 2 that didn't grow below that, and the 7 that didn't decompose (1 with graphite)."], "members": [{"member": "Co(CH2CHCH2)(CO)3", "note": "No temperature can be given in RPBE. With shared crowding, none. The precursor's carbon has no sink in the model's main runs, so any that stays shuts the face, and limits the growth by assumption. A lack of deposition by the precursor alone, or a window's upper end, is therefore no sign that it's stable. In the other limit, if its carbon can also become graphite with no barrier, which may be too easy, the precursor alone first goes on depositing at 475 °C in rev-vdW-DF2. Only bare C atoms and chains become graphite, so any other fragments can jam the face, and delay that by over 100 K.", "rev-vdW-DF2": 748.0, "optB88-vdW": 723.0}, {"member": "Co(CO)3(NO)", "note": "No temperature can be given in rev-vdW-DF2, r²SCAN+rVV10, optB88-vdW and RPBE. The precursor's carbon has no sink in the model's main runs, so any that stays shuts the face, and limits the growth by assumption. A lack of deposition by the precursor alone, or a window's upper end, is therefore no sign that it's stable. In the other limit, if its carbon can also become graphite with no barrier, which may be too easy, the precursor alone still stops up to 650 °C in rev-vdW-DF2. Other residues, or fragments that don't reach bare C, can still shut the face, so that is no sign of stability either. Near or below the simulated amounts of N* and O*, DFT's layers rebuild the face or react, so their saturation is unsure, and a real face may go on reacting."}, {"member": "Co(EtCp)2", "note": "No temperature can be given in RPBE. With shared crowding, none. Any metal from the precursor by itself grows at this compound face's rates, though it would soon cover the face, so such growth may be false. The precursor's carbon has no sink in the model's main runs, so any that stays shuts the face, and limits the growth by assumption. A lack of deposition by the precursor alone, or a window's upper end, is therefore no sign that it's stable. In the other limit, if its carbon can also become graphite with no barrier, which may be too easy, the precursor alone first goes on depositing at 400 °C in rev-vdW-DF2. Only bare C atoms and chains become graphite, so any other fragments can jam the face, and delay that by over 100 K.", "rev-vdW-DF2": 673.0, "optB88-vdW": 698.0}, {"member": "Co(Me-amd)2", "note": "No temperature can be given in RPBE. With shared crowding, none. The precursor's carbon has no sink in the model's main runs, so any that stays shuts the face, and limits the growth by assumption. A lack of deposition by the precursor alone, or a window's upper end, is therefore no sign that it's stable. In the other limit, if its carbon can also become graphite with no barrier, which may be too easy, the precursor alone first goes on depositing at 350 °C in rev-vdW-DF2. Only bare C atoms and chains become graphite, so any other fragments can jam the face, and delay that by over 100 K. Each functional takes free Co(Me-amd)2 at its own lowest spin, with 1 unpaired electron in rev-vdW-DF2, but 3 in r²SCAN+rVV10. On the face they all began from rev-vdW-DF2's spin, so one that favours another may bind it too weakly, by up to several tenths of an eV.", "rev-vdW-DF2": 623.0, "r²SCAN+rVV10": 698.0}, {"member": "Co(acac)2", "note": "No temperature can be given in rev-vdW-DF2, r²SCAN+rVV10, optB88-vdW and RPBE. The precursor's carbon has no sink in the model's main runs, so any that stays shuts the face, and limits the growth by assumption. A lack of deposition by the precursor alone, or a window's upper end, is therefore no sign that it's stable. In the other limit, if its carbon can also become graphite with no barrier, which may be too easy, the precursor alone still stops up to 650 °C in rev-vdW-DF2. Other residues, or fragments that don't reach bare C, can still shut the face, so that is no sign of stability either. Each functional takes free Co(acac)2 at its own lowest spin, with 1 unpaired electron in rev-vdW-DF2, but 3 in r²SCAN+rVV10. On the face they all began from rev-vdW-DF2's spin, so one that favours another may bind it too weakly, by up to several tenths of an eV. Near or below the simulated amounts of O*, DFT's layers rebuild the face or react, so their saturation is unsure, and a real face may go on reacting."}, {"member": "Co(acac)3", "note": "No temperature can be given in rev-vdW-DF2, r²SCAN+rVV10, optB88-vdW and RPBE. The precursor's carbon has no sink in the model's main runs, so any that stays shuts the face, and limits the growth by assumption. A lack of deposition by the precursor alone, or a window's upper end, is therefore no sign that it's stable. In the other limit, if its carbon can also become graphite with no barrier, which may be too easy, the precursor alone still stops up to 650 °C in rev-vdW-DF2. Other residues, or fragments that don't reach bare C, can still shut the face, so that is no sign of stability either."}, {"member": "Co(iPr-amd)2", "note": "No temperature can be given in RPBE. With shared crowding, none. As the precursor lands, a ligand already lets go of much of its hold on the metal, so its binding includes that, and its first barriers aren't those of the whole molecule. Whether a search finds such a form is partly chance, and can make similar precursors' binding differ by over 2 eV. The precursor's carbon has no sink in the model's main runs, so any that stays shuts the face, and limits the growth by assumption. A lack of deposition by the precursor alone, or a window's upper end, is therefore no sign that it's stable. In the other limit, if its carbon can also become graphite with no barrier, which may be too easy, the precursor alone first goes on depositing at 375 °C in rev-vdW-DF2. Only bare C atoms and chains become graphite, so any other fragments can jam the face, and delay that by over 100 K. Each functional takes free Co(iPr-amd)2 at its own lowest spin, with 1 unpaired electron in rev-vdW-DF2, but 3 in r²SCAN+rVV10 and 3 in RPBE. On the face they all began from rev-vdW-DF2's spin, so one that favours another may bind it too weakly, by up to several tenths of an eV.", "r²SCAN+rVV10": 698.0, "optB88-vdW": 623.0}, {"member": "Co(iPr-dad)2", "note": "No temperature can be given in RPBE. With shared crowding, none. The precursor's carbon has no sink in the model's main runs, so any that stays shuts the face, and limits the growth by assumption. A lack of deposition by the precursor alone, or a window's upper end, is therefore no sign that it's stable. In the other limit, if its carbon can also become graphite with no barrier, which may be too easy, the precursor alone first goes on depositing at 500 °C in rev-vdW-DF2. Only bare C atoms and chains become graphite, so any other fragments can jam the face, and delay that by over 100 K.", "rev-vdW-DF2": 773.0, "r²SCAN+rVV10": 848.0, "optB88-vdW": 773.0}, {"member": "Co(tmeda)Cl2", "note": "No temperature can be given in RPBE. With shared crowding, none. Any metal from the precursor by itself grows at this compound face's rates, though it would soon cover the face, so such growth may be false. The precursor's carbon has no sink in the model's main runs, so any that stays shuts the face, and limits the growth by assumption. A lack of deposition by the precursor alone, or a window's upper end, is therefore no sign that it's stable. In the other limit, if its carbon can also become graphite with no barrier, which may be too easy, the precursor alone first goes on depositing at 400 °C in rev-vdW-DF2. Only bare C atoms and chains become graphite, so any other fragments can jam the face, and delay that by over 100 K.", "rev-vdW-DF2": 673.0, "r²SCAN+rVV10": 773.0}, {"member": "Co2(CO)8", "note": "With shared crowding, 473 K. Any metal from the precursor by itself grows at this compound face's rates, though it would soon cover the face, so such growth may be false. The precursor's carbon has no sink in the model's main runs, so any that stays shuts the face, and limits the growth by assumption. A lack of deposition by the precursor alone, or a window's upper end, is therefore no sign that it's stable. In the other limit, if its carbon can also become graphite with no barrier, which may be too easy, the precursor alone first goes on depositing at 225 °C in rev-vdW-DF2. Only bare C atoms and chains become graphite, so any other fragments can jam the face, and delay that by over 100 K.", "r²SCAN+rVV10": 448.0, "optB88-vdW": 448.0}, {"member": "CoCp(CO)2", "note": "With shared crowding, 748 K. As the precursor lands, a ligand already lets go of much of its hold on the metal, so its binding includes that, and its first barriers aren't those of the whole molecule. Whether a search finds such a form is partly chance, and can make similar precursors' binding differ by over 2 eV. The precursor's carbon has no sink in the model's main runs, so any that stays shuts the face, and limits the growth by assumption. A lack of deposition by the precursor alone, or a window's upper end, is therefore no sign that it's stable. In the other limit, if its carbon can also become graphite with no barrier, which may be too easy, the precursor alone first goes on depositing at 450 °C in rev-vdW-DF2. Only bare C atoms and chains become graphite, so any other fragments can jam the face, and delay that by over 100 K.", "rev-vdW-DF2": 723.0, "r²SCAN+rVV10": 748.0, "optB88-vdW": 748.0, "RPBE": 898.0}]}, {"quantity": "the width of the film's window of self-limited growth up to 400 °C, in K (25 for each temperature in it)", "methods_and_checks": ["Our own mean-field simulations of thermal ALD on one face of the film, every 25 °C from 50 to 650 °C, with rate constants from plane-wave DFT: rev-vdW-DF2's structures and vibrations, and each functional's single points. Doses are 10 Pa of the precursor for 2 s and 100 Pa of each co-reactant for 10 s. optB88-vdW is close kin to rev-vdW-DF2, and RPBE has no dispersion, which can give a molecule a false barrier to landing. The model has only the film's own surface and buries free carbon only where a quantity says so, so it can miss the decomposition that ends a real window. It assumes that by-products never return, so that an uphill cycle can run, that a dose of Si or B limits itself, and that just one layer of a compound film can react in a cycle, and mixes freely. It also assumes that H and a co-reactant's own species don't crowd the precursor's, though in DFT's layers they do. Many windows rest on that, so a note gives rev-vdW-DF2's value with shared crowding where it differs. Each cycle has its own list of steps, whose choice can change a carbon-bearing precursor's growth hundreds of times, and decide whether there is any. A full layer can jam, since a step's products need their whole size in it, which can give a false lack of growth. Growth can be very sensitive to those sizes: making one residue 7% smaller cut one cycle's a hundredfold, and giving fragments that differ only in H their own sizes, in place of one, moved some onsets by over 200 K, in several functionals alike. Growth counts as the film's where it's near its composition, the precursor doesn't go on depositing with its residues, and no one foreign solid stays favoured, with over one atom a nm² of its foreign elements on the face, through all the doses (in unlimited growth, the precursor's) of the last cycle, or of most of the last ones where they swing. One usually is after some dose, so a real film may be impure. Growth doesn't count as self-limited where a longer dose of the precursor, or of a co-reactant with Al or Zn, was found to raise the deposit steeply, to several layers. All four functionals put every checked deposition from a halide, a carbonyl or RuO4 too far uphill, by about half of its enthalpy's mean size, so a lack of growth, or etching, may be false even where they agree. This model missed our pass mark against published processes (70% of each outcome right, and temperatures within 50 K, better than guessing their median and 75% in order). So did an earlier version, whose cases guided its changes. It ran at its own doses, on flat faces, and is fitted to no case, but wasn't built blind to any. Growth counted, self-limited or not, at any temperature that the paper tried, unless one foreign solid stayed favoured. The figures are rev-vdW-DF2's. Its new cases are too few for a pass. Of 6 processes that grew the metal, it grew it in 3, but all of those are just old cases with one more dose. In 6 that grew an oxide or a nitride, it grew no metal, but nothing else either. For 7 precursors, its temperatures of decomposition were a mean 219 K from the published ones (42% of the absolute temperature; +162 K with its sign), or 120 K (23%; +40 K) if their carbon can become graphite, against 85 K for guessing their median. Many of the published ones are only upper bounds, and one is disputed. On the old cases, which are no test of the changes, it grew the metal in 19 of the 24 that did (RPBE in 4, and rev-vdW-DF2 in 2 if every adsorbate crowds every other), and wrongly in 3 of the 11 that didn't. It was off by 78 K (16%; +58 K) in 18 lowest reported temperatures of growth, against 47 K for guessing, and by 267 K (50%; +255 K) in 8 of decomposition, or 126 K (24%; +37 K) with graphite, against 86 K. Temperatures outside 50 to 650 °C count as those ends, and without graphite 9 of the 15 precursors didn't decompose below 650 °C. Most of the processes that grew the metal burn the ligands of Ru, Rh or Ir, and none confirms the model's growth from a chloride, or of a silicide or an aluminide. The model also missed our pass mark on published processes for Co, Cu, Ni, Pt, W and four nitrides, with no silicide or aluminide among them. They were listed beforehand, but the model was then changed after runs on closely related cycles, and a few weren't calculated. In rev-vdW-DF2 it grew the metal in 13 of 15 that did (7 if every adsorbate crowds every other, and 4 in RPBE), though two of those were only a Cu precursor's own decomposition. The count stayed at 13 until more of nitrogen's steps were added, which made it 14, but that came after these results had been seen, so the gain is no test. It grew the metal in just 2 of 12 more that had been set aside as poorer tests. It grew a conducting nitride in 2 of 10 that did, and only from 450 °C. Of 28 that gave an oxide, another nitride or nothing, it wrongly grew the conductor in 11 (4 with that crowding), and nothing in 14. With O₂ or O₃ as the only co-reactant, all 12 processes of Co, Cu, Ni and W really gave oxides, but it gave the metal in 7. It was off by a mean 122 K (23% of the absolute temperature; +89 K with its sign) in 11 lowest reported temperatures of growth, most of all on the nitrides, against 79 K for guessing their median. In 11 temperatures of decomposition, many only bounds and none on Cu or Ni, it was off by 264 K (51%; +264 K), or 135 K (26%; +84 K) with graphite, against 66 K. Those figures count as 650 °C the 2 that didn't grow below that, and the 7 that didn't decompose (1 with graphite)."], "members": [{"member": "Co(CH2CHCH2)(CO)3", "note": "The precursor's carbon has no sink in the model's main runs, so any that stays shuts the face, and limits the growth by assumption. A lack of deposition by the precursor alone, or a window's upper end, is therefore no sign that it's stable. In the other limit, if its carbon can also become graphite with no barrier, which may be too easy, the precursor alone first goes on depositing at 475 °C in rev-vdW-DF2. Only bare C atoms and chains become graphite, so any other fragments can jam the face, and delay that by over 100 K. Near or below the simulated amounts of SiCl*, DFT's layers rebuild the face or react, so their saturation is unsure, and a real face may go on reacting.", "rev-vdW-DF2": 0.0, "r²SCAN+rVV10": 0.0, "optB88-vdW": 0.0, "RPBE": 0.0}, {"member": "Co(CO)3(NO)", "note": "The precursor's carbon has no sink in the model's main runs, so any that stays shuts the face, and limits the growth by assumption. A lack of deposition by the precursor alone, or a window's upper end, is therefore no sign that it's stable. In the other limit, if its carbon can also become graphite with no barrier, which may be too easy, the precursor alone still stops up to 650 °C in rev-vdW-DF2. Other residues, or fragments that don't reach bare C, can still shut the face, so that is no sign of stability either. Near or below the simulated amounts of N*, O* and SiCl*, DFT's layers rebuild the face or react, so their saturation is unsure, and a real face may go on reacting.", "rev-vdW-DF2": 0.0, "r²SCAN+rVV10": 0.0, "optB88-vdW": 0.0, "RPBE": 0.0}, {"member": "Co(EtCp)2", "note": "Any metal from the precursor by itself grows at this compound face's rates, though it would soon cover the face, so such growth may be false. The precursor's carbon has no sink in the model's main runs, so any that stays shuts the face, and limits the growth by assumption. A lack of deposition by the precursor alone, or a window's upper end, is therefore no sign that it's stable. In the other limit, if its carbon can also become graphite with no barrier, which may be too easy, the precursor alone first goes on depositing at 400 °C in rev-vdW-DF2. Only bare C atoms and chains become graphite, so any other fragments can jam the face, and delay that by over 100 K. Near or below the simulated amounts of SiCl*, DFT's layers rebuild the face or react, so their saturation is unsure, and a real face may go on reacting.", "rev-vdW-DF2": 0.0, "r²SCAN+rVV10": 0.0, "optB88-vdW": 0.0, "RPBE": 0.0}, {"member": "Co(Me-amd)2", "note": "The precursor's carbon has no sink in the model's main runs, so any that stays shuts the face, and limits the growth by assumption. A lack of deposition by the precursor alone, or a window's upper end, is therefore no sign that it's stable. In the other limit, if its carbon can also become graphite with no barrier, which may be too easy, the precursor alone first goes on depositing at 350 °C in rev-vdW-DF2. Only bare C atoms and chains become graphite, so any other fragments can jam the face, and delay that by over 100 K. Each functional takes free Co(Me-amd)2 at its own lowest spin, with 1 unpaired electron in rev-vdW-DF2, but 3 in r²SCAN+rVV10. On the face they all began from rev-vdW-DF2's spin, so one that favours another may bind it too weakly, by up to several tenths of an eV. Near or below the simulated amounts of SiCl*, DFT's layers rebuild the face or react, so their saturation is unsure, and a real face may go on reacting.", "rev-vdW-DF2": 0.0, "r²SCAN+rVV10": 0.0, "optB88-vdW": 0.0, "RPBE": 0.0}, {"member": "Co(acac)2", "note": "The precursor's carbon has no sink in the model's main runs, so any that stays shuts the face, and limits the growth by assumption. A lack of deposition by the precursor alone, or a window's upper end, is therefore no sign that it's stable. In the other limit, if its carbon can also become graphite with no barrier, which may be too easy, the precursor alone still stops up to 650 °C in rev-vdW-DF2. Other residues, or fragments that don't reach bare C, can still shut the face, so that is no sign of stability either. Each functional takes free Co(acac)2 at its own lowest spin, with 1 unpaired electron in rev-vdW-DF2, but 3 in r²SCAN+rVV10. On the face they all began from rev-vdW-DF2's spin, so one that favours another may bind it too weakly, by up to several tenths of an eV. Near or below the simulated amounts of O* and SiCl*, DFT's layers rebuild the face or react, so their saturation is unsure, and a real face may go on reacting.", "rev-vdW-DF2": 0.0, "r²SCAN+rVV10": 0.0, "optB88-vdW": 0.0, "RPBE": 0.0}, {"member": "Co(acac)3", "note": "The precursor's carbon has no sink in the model's main runs, so any that stays shuts the face, and limits the growth by assumption. A lack of deposition by the precursor alone, or a window's upper end, is therefore no sign that it's stable. In the other limit, if its carbon can also become graphite with no barrier, which may be too easy, the precursor alone still stops up to 650 °C in rev-vdW-DF2. Other residues, or fragments that don't reach bare C, can still shut the face, so that is no sign of stability either. Near or below the simulated amounts of SiCl*, DFT's layers rebuild the face or react, so their saturation is unsure, and a real face may go on reacting.", "rev-vdW-DF2": 0.0, "r²SCAN+rVV10": 0.0, "optB88-vdW": 0.0, "RPBE": 0.0}, {"member": "Co(iPr-amd)2", "note": "As the precursor lands, a ligand already lets go of much of its hold on the metal, so its binding includes that, and its first barriers aren't those of the whole molecule. Whether a search finds such a form is partly chance, and can make similar precursors' binding differ by over 2 eV. The precursor's carbon has no sink in the model's main runs, so any that stays shuts the face, and limits the growth by assumption. A lack of deposition by the precursor alone, or a window's upper end, is therefore no sign that it's stable. In the other limit, if its carbon can also become graphite with no barrier, which may be too easy, the precursor alone first goes on depositing at 375 °C in rev-vdW-DF2. Only bare C atoms and chains become graphite, so any other fragments can jam the face, and delay that by over 100 K. Each functional takes free Co(iPr-amd)2 at its own lowest spin, with 1 unpaired electron in rev-vdW-DF2, but 3 in r²SCAN+rVV10 and 3 in RPBE. On the face they all began from rev-vdW-DF2's spin, so one that favours another may bind it too weakly, by up to several tenths of an eV. Near or below the simulated amounts of SiCl*, DFT's layers rebuild the face or react, so their saturation is unsure, and a real face may go on reacting.", "rev-vdW-DF2": 0.0, "r²SCAN+rVV10": 0.0, "optB88-vdW": 0.0, "RPBE": 0.0}, {"member": "Co(iPr-dad)2", "note": "The precursor's carbon has no sink in the model's main runs, so any that stays shuts the face, and limits the growth by assumption. A lack of deposition by the precursor alone, or a window's upper end, is therefore no sign that it's stable. In the other limit, if its carbon can also become graphite with no barrier, which may be too easy, the precursor alone first goes on depositing at 500 °C in rev-vdW-DF2. Only bare C atoms and chains become graphite, so any other fragments can jam the face, and delay that by over 100 K. Near or below the simulated amounts of SiCl*, DFT's layers rebuild the face or react, so their saturation is unsure, and a real face may go on reacting.", "rev-vdW-DF2": 0.0, "r²SCAN+rVV10": 0.0, "optB88-vdW": 0.0, "RPBE": 0.0}, {"member": "Co(tmeda)Cl2", "note": "Any metal from the precursor by itself grows at this compound face's rates, though it would soon cover the face, so such growth may be false. The precursor's carbon has no sink in the model's main runs, so any that stays shuts the face, and limits the growth by assumption. A lack of deposition by the precursor alone, or a window's upper end, is therefore no sign that it's stable. In the other limit, if its carbon can also become graphite with no barrier, which may be too easy, the precursor alone first goes on depositing at 400 °C in rev-vdW-DF2. Only bare C atoms and chains become graphite, so any other fragments can jam the face, and delay that by over 100 K. In rev-vdW-DF2 at 225 to 400 °C a dose converts or removes nearly all of the main solid in the one layer within reach, so with a deeper reach it might go on.", "r²SCAN+rVV10": 0.0, "RPBE": 0.0}, {"member": "Co2(CO)8", "note": "With shared crowding, 175 K. Any metal from the precursor by itself grows at this compound face's rates, though it would soon cover the face, so such growth may be false. The precursor's carbon has no sink in the model's main runs, so any that stays shuts the face, and limits the growth by assumption. A lack of deposition by the precursor alone, or a window's upper end, is therefore no sign that it's stable. In the other limit, if its carbon can also become graphite with no barrier, which may be too easy, the precursor alone first goes on depositing at 225 °C in rev-vdW-DF2. Only bare C atoms and chains become graphite, so any other fragments can jam the face, and delay that by over 100 K. CoCl2 leaves as fast as its vapour pressure in the model allows at 275 to 325 °C in r²SCAN+rVV10. That rate is an upper bound, and the pressure can be several powers of ten off, so any etching, onset or end of growth there is unsure. Growth counts as self-limited at 225 °C in r²SCAN+rVV10, though it's unlimited at a lower temperature. Only thresholds tell the two apart, so it may still rise in step with the dose. In rev-vdW-DF2 at 225 to 400 °C a dose converts or removes nearly all of the main solid in the one layer within reach, so with a deeper reach it might go on. Near or below the simulated amounts of SiCl*, DFT's layers rebuild the face or react, so their saturation is unsure, and a real face may go on reacting.", "rev-vdW-DF2": 0.0, "r²SCAN+rVV10": 0.0, "optB88-vdW": 0.0, "RPBE": 225.0}, {"member": "CoCl2", "note": "With shared crowding, 225 K. The model keeps such atoms on top, for another dose to remove, so a real film may be less pure, or that solid. For this halide the functionals may err downhill. rev-vdW-DF2's enthalpy of 1/2 [CoCl2]2(g) → Co(s) + Cl2(g) at 25 °C is 0.99 eV, 40% under ωB97M-V's 1.66 (which uses the metal's measured sublimation), and optB88-vdW's is near it. So their growth, above all by the precursor alone, may be false or begin too cold. Any metal from the precursor by itself grows at this compound face's rates, though it would soon cover the face, so such growth may be false. In rev-vdW-DF2 CoCl2's dose is over 10,000 times its vapour pressure at 50 to 225 °C, so it would probably just condense there. The model doesn't let it, so any growth there may be false. Such swings need the model's uniform layer, and may not be real. In rev-vdW-DF2 at 50 to 400 °C a dose converts or removes nearly all of the main solid in the one layer within reach, so with a deeper reach it might go on. Near or below the simulated amounts of SiCl*, DFT's layers rebuild the face or react, so their saturation is unsure, and a real face may go on reacting.", "optB88-vdW": 100.0, "RPBE": 225.0}, {"member": "CoCp(CO)2", "note": "As the precursor lands, a ligand already lets go of much of its hold on the metal, so its binding includes that, and its first barriers aren't those of the whole molecule. Whether a search finds such a form is partly chance, and can make similar precursors' binding differ by over 2 eV. The precursor's carbon has no sink in the model's main runs, so any that stays shuts the face, and limits the growth by assumption. A lack of deposition by the precursor alone, or a window's upper end, is therefore no sign that it's stable. In the other limit, if its carbon can also become graphite with no barrier, which may be too easy, the precursor alone first goes on depositing at 450 °C in rev-vdW-DF2. Only bare C atoms and chains become graphite, so any other fragments can jam the face, and delay that by over 100 K. Near or below the simulated amounts of SiCl*, DFT's layers rebuild the face or react, so their saturation is unsure, and a real face may go on reacting.", "rev-vdW-DF2": 0.0, "r²SCAN+rVV10": 0.0, "optB88-vdW": 0.0, "RPBE": 0.0}, {"member": "CoH(PF3)4", "note": "Any metal from the precursor by itself grows at this compound face's rates, though it would soon cover the face, so such growth may be false. Near or below the simulated amounts of SiCl*, DFT's layers rebuild the face or react, so their saturation is unsure, and a real face may go on reacting.", "rev-vdW-DF2": 0.0, "r²SCAN+rVV10": 0.0, "optB88-vdW": 0.0, "RPBE": 0.0}]}]}